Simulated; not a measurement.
{"series": "Guests at the Σ5 (310)[001] symmetric tilt boundary of Ta (bcc)", "what_changes": "the guest", "about": "These values are gathered from the members' own records, and the series may have further members that aren't given here. A pair of members is compared in the methods that have both. The methods disagree on it if two put it in opposite orders, each by more than any stated margin, and it's otherwise too close to tell if one is within that margin. Signs are counted likewise. A percentage is null where the mean size is within the margin. Agreement between methods doesn't show that they're right.", "quantities": [{"quantity": "segregation energy, in eV: the guest's lowest form at the boundary less its lowest in the bulk, so negative where it's bound", "methods_and_checks": ["r²SCAN relaxations, from a learned potential's search, with the other methods as single points on those structures, scaled to their own lattices. They're at 0 K, with one guest in a small periodic cell. In our tests on 14 cases in metals, twice the area moved the lowest segregation energy by 0.04 eV on average (6% of the mean size, and at most 0.20 eV), and the change in the work of separation by 0.05 eV on average (5% of the mean size, and at most 0.39 eV). Harder searches on other potentials found a form over 0.05 eV lower, in the bulk or at the boundary, in none of 40 random cases, and on the faces in 1 of 40. This sort missed its lab check, of segregation energies in metals. Differences between guests' enthalpies in one metal were off by 0.43 eV, or 139% of their measured size. The median of three of our higher-energy boundaries stood for a polycrystal. Ours is the lowest site's energy at 0 K, while a measurement is made hot, and averages over many sites."], "members": [{"member": "C", "r²SCAN": -0.88, "PBEsol": -1.04, "RPBE": -0.8}, {"member": "F", "r²SCAN": -1.05, "PBEsol": -1.17, "RPBE": -1.13}, {"member": "Si", "r²SCAN": -1.18, "PBEsol": -1.23, "RPBE": -1.17}, {"member": "Cu", "r²SCAN": -0.81, "PBEsol": -0.83, "RPBE": -0.73}], "agreement": {"margin": 0.05, "all methods": {"on_each_member's_sign": {"agree": 4, "disagree": 0}, "on_each_pair's_order": {"agree": 5, "disagree": 0, "too_close_to_tell": 1}}, "PBEsol against r²SCAN": {"on_each_member's_sign": {"agree": 4, "disagree": 0}, "on_each_pair's_order": {"agree": 6, "disagree": 0}, "mean_difference": -0.0875, "mean_absolute_difference_as_percent_of_the_mean_size": 8.9, "mean_absolute_difference_in_changes_between_members_as_percent_of_their_mean_size": 38.3}, "RPBE against r²SCAN": {"on_each_member's_sign": {"agree": 4, "disagree": 0}, "on_each_pair's_order": {"agree": 5, "disagree": 0, "too_close_to_tell": 1}, "mean_difference": 0.0225, "mean_absolute_difference_as_percent_of_the_mean_size": 6.4, "mean_absolute_difference_in_changes_between_members_as_percent_of_their_mean_size": 43.0}}}, {"quantity": "change in the ideal work of separation, in eV for each guest, when the boundary is parted into two free faces, with the guest in its lowest form on or just under either face", "methods_and_checks": ["r²SCAN relaxations, from a learned potential's search, with the other methods as single points on those structures, scaled to their own lattices. They're at 0 K, with one guest in a small periodic cell. In our tests on 14 cases in metals, twice the area moved the lowest segregation energy by 0.04 eV on average (6% of the mean size, and at most 0.20 eV), and the change in the work of separation by 0.05 eV on average (5% of the mean size, and at most 0.39 eV). Harder searches on other potentials found a form over 0.05 eV lower, in the bulk or at the boundary, in none of 40 random cases, and on the faces in 1 of 40. This sort passed its lab check, of the sign of a guest's effect on cohesion in metals. Most of those measurements are loose, and the size of the change is unchecked."], "members": [{"member": "C", "note": "In r²SCAN, on the faces, the cell without the guest is magnetic, which may be an artefact. ", "r²SCAN": 0.23, "PBEsol": 0.39, "RPBE": 0.2}, {"member": "Si", "note": "In r²SCAN, on the faces, the cell without the guest is magnetic, which may be an artefact. ", "r²SCAN": -0.72, "PBEsol": -0.55, "RPBE": -0.63}, {"member": "Cu", "note": "In r²SCAN, on the faces, the cell without the guest is magnetic, which may be an artefact. ", "r²SCAN": -0.51, "PBEsol": -0.41, "RPBE": -0.56}], "agreement": {"margin": 0.05, "all methods": {"on_each_member's_sign": {"agree": 3, "disagree": 0}, "on_each_pair's_order": {"agree": 3, "disagree": 0}}, "PBEsol against r²SCAN": {"on_each_member's_sign": {"agree": 3, "disagree": 0}, "on_each_pair's_order": {"agree": 3, "disagree": 0}, "mean_difference": 0.143, "mean_absolute_difference_as_percent_of_the_mean_size": 29.5, "mean_absolute_difference_in_changes_between_members_as_percent_of_their_mean_size": 7.4}, "RPBE against r²SCAN": {"on_each_member's_sign": {"agree": 3, "disagree": 0}, "on_each_pair's_order": {"agree": 3, "disagree": 0}, "mean_difference": 0.00333, "mean_absolute_difference_as_percent_of_the_mean_size": 11.6, "mean_absolute_difference_in_changes_between_members_as_percent_of_their_mean_size": 14.7}}}]}